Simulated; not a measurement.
{"title": "Diffusion of Au through orthorhombic MoN, as an interstitial", "series": ["Au in conducting nitrides, between the sites", "Guests in orthorhombic MoN, between the sites"], "method": "Plane-wave PAW DFT in our DFT code, in a neutral periodic cell of the ideal crystal, of fixed size, at 0 K, with no zero-point energy or spin–orbit coupling. The learned potential PET-OMat-S 1.0 proposed starting structures, and gives none of the values. r²SCAN relaxed them with quicker settings: a 2×2×2 k-mesh, a smearing of 0.2 eV, coarser grids, larger cores for a host's late metals, and plane waves that fade out around 390 eV. r²SCAN's energies are single points at those structures, on a 7×7×6 mesh (interpolated from a coarser one) with that cutoff at 510 eV and a search for lower electronic and magnetic states, and are extrapolated from a smearing of 0.1 eV to none. PBEsol, RPBE and optB86b-vdW gave single points on the coarse mesh, with spin only where r²SCAN has moments and with those structures stretched to each one's own lattice, and take r²SCAN's correction for the mesh.", "search": "The potential found 15 forms and tried 85 paths between them. r²SCAN then made 31 relaxations, screened the saddles that could matter by single points, and made 26 climbing-image elastic bands, from bent starts. No saddle's vibrations were calculated. The search lets the guest push out a host atom that stays near, but adds no other defect to the ideal crystal. This is diffusion through the perfect lattice, while in a real film grain boundaries are often much faster.", "definitions": "The migration barrier is the highest saddle of the lowest path found on which the guest can travel without end, over the defect's lowest form. The highest saddle over the guest's own element is the solution energy plus the barrier. The guest comes from face-centred cubic Au. A relaxation volume is by how much the defect would swell the crystal at a fixed shape (which the bulk modulus also assumes), and directions are on the conventional cell's three axes.", "known_errors": "Interstitials' barriers in compounds haven't been checked against measurements. In tests, a final mesh 1.6 times as dense moved 9 barriers by 0.01 eV on average (0.4% of their size, and 0.03 eV at most), and 21 vacancies' formation energies by 0.03 eV on average (1.4% of their size, and 0.13 eV at most). Cells of twice the size moved 14 barriers by 0.09 eV on average (3.0% of their size, and 0.39 eV at most), and 12 vacancies' formation energies by 0.07 eV on average (2.3% of their size, and 0.29 eV at most). VASP in our DFT code's place moved 7 barriers by 0.01 eV on average (0.3% of their size, and 0.02 eV at most), and 4 vacancies' formation energies by 0.01 eV on average (0.3% of their size, and 0.02 eV at most). The search can miss a lower path or form. Of 53 routes that a test searched again, twice as hard and with other potentials, 4 ended with a saddle or a resting form over 0.1 eV lower, and 2 with one that much higher, by up to 23% of the barrier. ", "doubts": ["Some of these results are doubtful; see the notes after them."], "host": {"name": "orthorhombic MoN", "structure": "MnP type, a distortion of the NiAs stacking, as a model of the hexagonal δ phase, which is unstable at 0 K in r²SCAN", "space_group": "Pnma (62)", "r²SCAN lattice constants, Å": [5.619, 2.854, 5.016], "r²SCAN bulk modulus, GPa": 355, "supercell": "96 sites, at least 10.24 Å from their images", "formation energy, eV per atom": {"r²SCAN": -0.51, "PBEsol": -0.61, "RPBE": -0.22, "optB86b-vdW": -0.59}, "r²SCAN mean Bader charges, e": {"Mo": 1.48, "N": -1.48}, "r²SCAN chemical potentials, in eV from the pure elements'": {"Mo-rich": {"Mo": 0.0, "N": -1.03}, "N-rich": {"Mo": -1.03, "N": 0.0}}}, "values": {"migration barrier, eV": {"r²SCAN": 3.22, "PBEsol": 3.44, "RPBE": 3.07, "optB86b-vdW": 3.29}, "solution energy, eV": {"r²SCAN": 9.55, "PBEsol": 9.08, "RPBE": 8.68, "optB86b-vdW": 9.0}, "highest saddle over the guest's own element, eV": {"r²SCAN": 12.77, "PBEsol": 12.52, "RPBE": 11.76, "optB86b-vdW": 12.29}, "directions": "That barrier is for travel along [0 1 0] or any equivalent.", "migration barrier within the (1 0 0) plane or any equivalent (an upper bound), eV": {"r²SCAN": 3.55, "PBEsol": 3.7, "RPBE": 3.4, "optB86b-vdW": 3.58}, "migration barrier in all three dimensions (an upper bound), eV": {"r²SCAN": 3.86, "PBEsol": 4.58, "RPBE": 4.02, "optB86b-vdW": 4.33}, "with the guest never resting on a host atom's site": {"lowest such form over the lowest of all, eV": {"r²SCAN": 2.13, "PBEsol": 2.21, "RPBE": 1.99, "optB86b-vdW": 2.15}, "migration barrier from that form, eV": {"r²SCAN": 1.63, "PBEsol": 1.74, "RPBE": 1.58, "optB86b-vdW": 1.65}}, "agreement": "r²SCAN, PBEsol, RPBE and optB86b-vdW put the migration barrier from 3.07 to 3.44 eV, a spread of 11% of r²SCAN's value."}, "rates": {"about": "Each is log₁₀ of a rate in s⁻¹, as ν exp(−E/kT) with that functional's energy. ν is 2.3 THz, the frequency in a sine-shaped well of the limiting hop's r²SCAN height, length and mass. That leaves out the entropy and the number of equivalent hops, which can add two or more decades, and an error of 0.1 eV is 0.75 decades at 400 °C.", "one interstitial's passages over the highest saddle": {"100 °C": {"r²SCAN": -31.2, "PBEsol": -34.1, "RPBE": -29.2, "optB86b-vdW": -32.1}, "400 °C": {"r²SCAN": -11.8, "PBEsol": -13.4, "RPBE": -10.7, "optB86b-vdW": -12.3}, "800 °C": {"r²SCAN": -2.8, "PBEsol": -3.8, "RPBE": -2.1, "optB86b-vdW": -3.1}}}, "the lowest form, in r²SCAN": {"form": "The guest is on a site of N, 0.04 Å from its centre. Empty or shared site: N (3.4 Å from the guest). An atom of N (2.7 Å from the guest) lies off the sites, 1.35 Å from an atom of N. An atom of N (3.9 Å from the guest) lies off the sites, 1.35 Å from an atom of N.", "guest's nearest atoms' distances, Å": {"Mo": [2.44, 2.44, 2.45, 2.46, 2.47, 2.48], "N": [2.71, 2.84, 2.87, 2.91, 2.91, 2.92, 3.01, 3.14]}, "guest's Bader charge, e": -0.77, "guest's Bader volume, Å³": 16.3, "guest's moment, μB": 0.0, "relaxation volume, Å³": 25.7, "atoms around the guest (x y z from it, Å)": "Mo -1.46 1.62 -1.10; Mo -1.46 -0.08 1.96; Mo -1.48 -1.62 -1.11; Mo 1.58 1.67 -0.88; Mo 1.48 -1.64 -1.13; Mo 1.54 0.20 1.93; N 2.19 -1.39 0.78; N -0.03 -2.83 -0.02; N -0.04 2.87 -0.01; N 0.03 1.44 2.53; N 0.13 -1.41 2.54; N 0.12 1.45 -2.53; N 0.01 -1.46 -2.63; N -2.68 -1.45 0.78; N -2.69 1.45 0.84; N 2.79 0.00 -1.72; N -2.82 0.02 -1.75; N 2.95 1.38 0.78"}, "the highest saddle, in r²SCAN": {"on a hop in which": "the guest moves 1.77 Å, an atom of Mo moves 1.73 Å and an atom of N moves 1.58 Å", "guest's nearest atoms' distances, Å": {"N": [1.95, 2.52], "Mo": [2.35, 2.4, 2.47]}, "guest's Bader charge, e": -0.27, "guest's Bader volume, Å³": 15.5, "guest's moment, μB": 0.0, "relaxation volume, Å³": 29.2, "atoms around the guest (x y z from it, Å)": "N 1.90 0.42 -0.13; Mo -1.39 -1.14 1.51; Mo -1.03 0.50 -2.11; Mo -1.02 2.03 0.98; N 0.49 -2.47 -0.10; Mo 2.03 -1.26 0.91; N 0.57 -1.02 2.54; N -2.38 -1.03 -1.08; Mo 1.97 0.36 -2.00; N 0.51 -1.00 -2.60; Mo 1.99 2.05 0.88; N -2.51 0.53 1.67; N -2.26 1.88 -0.89; N 0.58 1.86 2.44; N 0.42 3.16 -0.09; N 0.58 1.82 -2.59; Mo -0.90 -2.49 -1.87; Mo -0.88 0.55 3.32; Mo 1.95 -2.40 -1.64"}, "path": {"about": "Energies here are r²SCAN's with the quicker settings, over form A, which is the lowest with the final ones. These hops can be repeated without end, and each round advances the guest by 2.85 Å along [0 1 0] on average.", "forms": {"A": {"energy, eV": 0.0, "form": "The guest is on a site of N, 0.04 Å from its centre. Empty or shared site: N (3.4 Å from the guest). An atom of N (2.7 Å from the guest) lies off the sites, 1.35 Å from an atom of N. An atom of N (3.9 Å from the guest) lies off the sites, 1.35 Å from an atom of N."}, "B": {"energy, eV": 2.15, "form": "The guest is on a site of N, 0.22 Å from its centre. An atom of N (1.9 Å from the guest) lies off the sites, 1.89 Å from an atom of Mo."}, "C": {"energy, eV": 2.19, "form": "The guest is on a site of Mo, 0.63 Å from its centre. An atom of Mo (2.5 Å from the guest) lies off the sites, 1.9 Å from an atom of N."}}, "hops": [{"from": "A", "to": "B", "in which": "an atom of N moves 1.63 Å", "top, eV": 2.71}, {"from": "B", "to": "C", "in which": "the guest moves 1.77 Å, an atom of Mo moves 1.73 Å and an atom of N moves 1.58 Å", "top, eV": 3.18}, {"from": "C", "to": "B", "in which": "the guest moves 1.77 Å, an atom of Mo moves 1.73 Å and an atom of N moves 1.58 Å", "top, eV": 3.18}, {"from": "B", "to": "A", "in which": "an atom of N moves 1.63 Å", "top, eV": 2.71}]}, "notes_on_the_results": {"doubts": ["With the quicker settings the perfect supercell distorts by itself, and gains 0.07 eV. Its defects may distort it differently, so their energies are uncertain by about that much."]}, "run_times": ["r²SCAN relaxation of the perfect supercell, in our DFT code (96 atoms): 48 s on 16 vCPUs (AMD EPYC).", "r²SCAN single points at the full cutoff, on the fine mesh with a search for lower electronic states, and on the coarse mesh, in our DFT code, 9 runs (96 to 97 atoms): 604 to 2,886 s each on 16 vCPUs (AMD EPYC, Intel Xeon).", "single points in PBEsol, RPBE, optB86b-vdW, in our DFT code, 2 runs (96 to 97 atoms): 63 to 955 s each on 8 vCPUs (AMD EPYC, AMD EPYC 9755).", "relaxations of a reference crystal or molecule in each functional, in our DFT code, 8 runs (1 to 8 atoms): 6 to 66 s each on 8 vCPUs (AMD EPYC, Intel Xeon).", "a search for forms and paths with the learned potential PET-OMat-S 1.0, which only proposes structures (97 atoms): 1,374 s on 8 vCPUs (AMD EPYC).", "a stretch of the search for the lowest path, which is many r²SCAN relaxations and elastic bands, in our DFT code, 6 runs (97 atoms): 1,127 to 3,463 s each on 16 vCPUs (AMD EPYC, Intel Xeon)."]}